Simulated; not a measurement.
{"film": "amorphous In–Ga–Zn oxide (In:Ga:Zn = 1:2:1)", "defect": "one Cl in place of an O", "series": "Cl atoms in place of O in amorphous In–Ga–Zn oxide (In:Ga:Zn = 1:2:1), from site to site", "method": "Plane-wave PAW DFT in our DFT code, at the one k-point (¼, ¼, ¼) and at the film's own fixed lattice. r²SCAN found the structures, with the middle of a smooth cutoff at 330 eV in the searches and then at 540 eV. HSE06, DD-PBE0 and HISS are single points at those structures, at 510 eV. DD-PBE0 has 1/ε∞ = 0.287 of exact exchange, by the film's calculated ε∞, and HISS is a double range-separated hybrid. An even number of electrons was relaxed without spin, and then tested for a lower magnetic state in r²SCAN, but not in the hybrids. \"HSE06, relaxed\" is no single point, but has each structure converged again in HSE06. At each charge DFT relaxed starting structures about the site. Where a first round of those gave a form of the wanted sort, with an even number of electrons, a learned potential proposed more. The lowest form of that sort was taken, which needn't be the lowest in the cell. Where hops were searched, it then settled, step by step, into any lower minimum that it reaches with its charge kept, either over less than 0.2 eV or, if that minimum is no hop away, by a way no higher than its lowest hop. The film wasn't annealed about it. At +1 it's the ion Cl⁻ at the chosen O's site, or within 2.5 Å of it. At −1, r²SCAN searched for a form that traps two further electrons on metals, of which one lies within 4.2 Å of that site or of the ion. Where there is none, or the level (+1/−1) lies over the conduction edge, it's a shallow donor as far as this search shows, and any such trap is at most metastable. Its starts had the ion at or beside its site, so that form and level are for an ion that has had no time to diffuse away. Parting into a neutral vacancy and a distant ion is often lower, and is estimated apart, where both were calculated. That adds the vacancy's formation energy to that of the added ion that is its cell's lowest in r²SCAN, with no interaction or barrier. Charge 0 wasn't searched, since all three traps of one electron that we tested gave it to the band in a larger cell. A hop moves the defect by over 1.5 Å, or changes which anions are bonded to each other. It keeps its charge all the way, and in r²SCAN has a barrier back of at least 0.15 eV. Ways on which the charge leaves for a band weren't aimed at, and don't count. A move of under 2.5 Å counts only if the ion both loses a metal and gains one. Changing places with an O was hardly searched. A hop may only cross the void that it's in, and leaving that can take several times as much, so the lowest doesn't show how mobile it is. Its hops were aimed at places between the film's atoms. Most leave its own site vacant, though an O may move in. Those by way of a second vacancy, which may be far lower, weren't searched. A hop's barrier is r²SCAN's highest saddle over the start, with no zero-point energy or correction for images. Where it has several, those within 0.1 eV of that one were tested too, and some lower ones, as where its prefactor is large. Its rate adds the waiting time over any of them that lengthens the wait by a quarter or more in some method. An untested one may still be the slowest. A rate is along that one way, and counts no time in any minimum but the start. A hop's end may fall further. A single hop may be undone, so these aren't the activation energies of diffusion. Climbing-image nudged elastic bands (NEBs) ran towards the likeliest neighbouring minima. A saddle was sought at each hump, and any that converged was relaxed down both sides, until saddles, or NEBs with no hump, joined the two ends, or a few rounds had run. The lowest hops found are given, with each sort of end in turn. Rates are from harmonic transition-state theory with quantum modes and no thermal expansion, times Skodje and Truhlar's tunnelling factor for a parabolic barrier. A prefactor is one saddle's rate divided by exp(−barrier/kT), so it includes the zero-point energy, which the barrier leaves out. Every method's rate has r²SCAN's prefactor, in which any other mode within 15 cm⁻¹ of zero counts as 15. The modes are the whole cell's, at the lower cutoff. Structures and charges are r²SCAN's. A way that was still unjoined after a few rounds of NEBs was dropped, unless those put it under every joined hop, in which case more were run. In, Ga and Zn count as bonded to O, F or N within 2.65, 2.35 and 2.5 Å, and to Cl within 0.35 more. Two anions are bonded within 2.1 Å, or 2.3 with Cl. A metal's count of O leaves out an added O₂. Its bond to O is broken or made if it passes that length by 0.15 Å on both sides.", "film's_making": "The film is modelled by 8 cubic, periodic and stoichiometric cells of 171 atoms, with no surface and no hydrogen of their own. A learned potential cooled each from a melt, at 10 K/ps from 1,900 to 700 K, at no pressure. r²SCAN relaxed the cells to zero pressure, though a cube keeps a shear stress of about 1 GPa, and aged them: it put a vacancy (neutral, and +2) or a proton at each O, or a hydride beside each metal atom, relaxed, undid that and relaxed again, and kept any form that was over 0.04 eV lower with no O–O or metal–metal bond. A wider search can still find lower ones. A sputtered or ALD film isn't made so, and its structure may differ.", "known_errors": "At 14 sites of seven such defects in two compositions, r²SCAN's search was repeated with about twice the starts and paths. Two, of F and Cl in an O's place, found lower starts and hadn't ended. Of the others' 14 lowest barriers, eight stayed within 0.05 eV, and six fell, by 3 to 23%, so a lower hop is often missed. Converged again in cells four times as large, in r²SCAN at the lower cutoff, 13 barriers moved by 0.06 eV (root mean square; 4% of their mean), and one of them by about 20%. Another, which moves 26 atoms, didn't converge there. At the same structures, 94 r²SCAN barriers, none of them O₂'s, differed in VASP by 0.05 eV (root mean square; 4% of their mean), and the oxide ion's by 9%. Against the RPA at the same structures, 131 barriers of F, Cl, N₂ and the oxide ion differed by 8% in r²SCAN, 4% in HSE06, 5% in DD-PBE0 and 14% in HISS (root mean squares, over their mean of 1.3 eV). These defects' prefactors weren't tested, and nor was the harmonic approximation.", "lab_check": "We know of no measured barrier or rate that is surely this defect's, so these values are unchecked.", "cell": {"atoms": "In18 Ga36 Zn18 O99", "side_Å": 12.88, "film's_density_g/cm³": 5.66}, "site": "cell 2, site 126 (InGaZn), an O that was chosen at random, apart from its cell's others, though its defect then led to a lower form of the cell", "charges": [{"charge": "+1", "start": {"it_is": "a chloride ion", "its_anions": [{"atom": "Cl", "its_metals_(and_how_many_O_each_has)": "Zn at 2.25 Å (3 O), In at 2.49 Å (4 O)", "Bader_charge_e": -0.62}]}, "search": "18 relaxations at neighbouring places, 4 NEBs and 3 saddles, some of which may be the same", "hops": [{"hop": "Cl moves to another place", "its_move_Å": 3.36, "its_metals": {"kept": "none", "lost": "InZn", "gained": "In"}, "from_its_site_at_the_start_and_the_end_Å": [1.3, 4.1], "an_O_ends_within_1_Å_of_where_it_was": false, "saddles_on_the_way": 1, "film's_change": {"furthest_move": "Cl by 3.36 Å", "move_over_0.5_Å": "1 Cl and 2 O", "bonds_broken": "1 In–O", "bonds_made": "1 In–O and 1 Zn–O"}, "saddle": {"its_unstable_mode_moves_most": "Cl", "its_anions": [{"atom": "Cl", "its_metals_(and_how_many_O_each_has)": "Ga at 2.49 Å (4 O), In at 2.65 Å (4 O)", "Bader_charge_e": -0.7}], "atoms_within_3.5_Å_of_the_moving_Cl_xyz": "Cl 0.00 0.00 0.00; Ga -1.31 -0.72 1.99; In 0.89 -0.90 -2.33; O 1.33 1.17 -2.09; O 0.26 -0.20 2.86; O -1.65 -2.23 1.03; O -1.36 2.72 -0.01; O 0.39 -2.77 -1.32; In 2.95 0.96 -0.65; O -2.61 0.54 1.87; Ga -2.79 1.67 0.44; In 0.14 2.98 -1.42; O 2.72 -1.29 -1.38; Ga -1.13 -3.20 -0.40", "imaginary_wavenumber_cm⁻¹": 53}, "end": {"it_is": "a chloride ion", "its_anions": [{"atom": "Cl", "its_metals_(and_how_many_O_each_has)": "In at 2.47 Å (5 O)", "Bader_charge_e": -0.68}]}, "end_over_the_start_eV": {"r²SCAN": 1.4, "HSE06": 1.48, "DD-PBE0": 1.5, "HISS": 1.58, "HSE06, relaxed": 1.52}, "barrier_eV": {"r²SCAN": 1.55, "HSE06": 1.68, "DD-PBE0": 1.72, "HISS": 1.89, "HSE06, relaxed": 1.72}, "barrier's_range_across_methods": {"eV": 0.34, "percent_of_their_mean": 20}, "zero-point_change_eV": -0.04, "rates": {"100 °C": {"prefactor_THz": 62.0, "log10_of_the_rate_per_second": {"r²SCAN": -7.1, "HSE06": -8.9, "DD-PBE0": -9.5, "HISS": -11.7, "HSE06, relaxed": -9.4}, "range_in_decades": 4.6}, "250 °C": {"prefactor_THz": 53.0, "log10_of_the_rate_per_second": {"r²SCAN": -1.2, "HSE06": -2.5, "DD-PBE0": -2.9, "HISS": -4.5, "HSE06, relaxed": -2.8}, "range_in_decades": 3.3}, "400 °C": {"prefactor_THz": 50.0, "log10_of_the_rate_per_second": {"r²SCAN": 2.1, "HSE06": 1.1, "DD-PBE0": 0.8, "HISS": -0.4, "HSE06, relaxed": 0.8}, "range_in_decades": 2.5}}}], "barriers_of_the_other_hops_that_were_found,_in_r²SCAN_at_the_lower_cutoff_eV": [3.02], "notes": ["r²SCAN's search also met a minimum 0.27 eV under the start, with the defect 0.3 Å away and 7 of the atoms moved by over 0.5 Å."]}], "note_on_the_runs": "A run of rough relaxations has up to four, with the time of all and the steps of the longest.", "run_times": ["rough r²SCAN relaxations of a search, in our DFT code, 10 runs (171 atoms): 405 to 1,189 s each on 4 vCPUs (AMD EPYC, Intel Xeon).", "rough r²SCAN bands, with their saddles and descents, in our DFT code, 8 runs (171 atoms): 198 to 4,261 s each on 4 vCPUs (AMD EPYC, AMD EPYC 9755, Intel Xeon).", "r²SCAN saddle search and single point, in our DFT code (171 atoms): 254 s on 8 vCPUs (Intel Xeon).", "single points in HSE06, DD-PBE0, HISS, with the search for lower states, in our DFT code, 2 runs (171 atoms): 42 to 48 s each on one H100.", "HSE06 saddle search and single point, in our DFT code (171 atoms): 33 s on one H100.", "r²SCAN relaxation and single point, in our DFT code (171 atoms): 446 s on 8 vCPUs (Intel Xeon).", "HSE06 relaxation and single point, in our DFT code (171 atoms): 23 s on one H100.", "the whole cell's rough r²SCAN force constants, by finite differences, in our DFT code, 2 runs (171 atoms): 180 to 181 s each on one H100."]}